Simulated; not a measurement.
{"formula": "Mg3Rh2In7", "space_group": "C2/c", "property": "orbital make-up of the electronic states", "method": {"name": "r²SCAN, with Löwdin's projections of the states", "program": "our DFT code", "known_error": "In our tests on 61 crystals, our DFT code and VASP agreed within 0.05 eV on a centre and 1 point on a share nine times in ten, but another choice of orbitals often changes a share by 10 to 60% of itself, and typically moves a centre by 0.1 eV, or by 0.3 for an early metal's d and 0.7 for a metal's p."}, "notes": ["Our DFT code projects the states on free atoms' orbitals, made orthogonal by Löwdin's method, and our own script averages over energy, so counts and shares are approximate.", "A shell's centre is the mean energy of the middle 80% of its filled states, over all its element's atoms, and its marks are the means around their 10% and 90% points. Its count includes its share of the bonds, so a formally empty shell has one too.", "Energies are from the Fermi level, and states are counted down to −12 eV, or −17 for In 5s and In 5p. A shell may have gaps between its marks, so its centre is a mean and needn't be a level. Weight in a distant band can pull a mark far out, and the centre too.", "Densities of states are of both spins, and are converged to about 5%, except beside narrow peaks and in dips. Those at the Fermi level are averaged over about 0.1 eV, so beside a steep edge they take in its tail.", "The rest of the states lies in shells that aren't named, such as most elements' outer s, or in no orbital, as between the atoms. Most metals' empty p shells aren't projected on, so their neighbours' counts and shares take in part of that weight.", "These states are calculated without spin–orbit coupling, which would split In 5p."], "structure": {"cell": {"a": 9.98, "b": 10.229, "c": 10.391, "beta": 91.63}, "sites": [["Mg", "4e", 0, 0.1817, 0.25], ["Mg", "8f", 0.2094, 0.4486, 0.3014], ["Rh", "8f", 0.2489, 0.2737, 0.8466], ["In", "4e", 0, 0.7728, 0.25], ["In", "8f", 0.0675, 0.3758, 0.0214], ["In", "8f", 0.1191, 0.0722, 0.9795], ["In", "8f", 0.2283, 0.3397, 0.5994]], "relaxed_in": "r²SCAN", "starting_structure": "a guess, made by putting other elements into another crystal's structure, and relaxing or resizing it with learned potentials"}, "values": {"filled_shells": {"Rh 4d": {"electrons_per_atom": 8.6, "centre_eV": -2.66, "lower_mark_eV": -4.1, "upper_mark_eV": -1.4}, "In 5s": {"electrons_per_atom": 1.2, "centre_eV": -5.91, "lower_mark_eV": -8.9, "upper_mark_eV": -2.0}, "In 5p": {"electrons_per_atom": 2.3, "centre_eV": -3.34, "lower_mark_eV": -7.4, "upper_mark_eV": -0.8}}, "states_at_the_fermi_level_per_eV_per_atom": 0.32, "mean_states_per_eV_per_atom_in_ranges_from_the_fermi_level": {"−1.5 to 0 eV": 0.37, "−0.3 to 0 eV": 0.33, "0 to 0.3 eV": 0.35, "0 to 1.5 eV": 0.35}, "shares_at_the_fermi_level_percent": {"In 5p": 56, "Rh 4d": 21, "In 5s": 11, "the rest": 12}, "states_at_the_fermi_level_per_eV_per_atom_of_its_element": {"Rh 4d": 0.41, "In 5s": 0.06, "In 5p": 0.3}}, "ground_state": {"method": "r²SCAN", "program": "our DFT code", "energy_above_hull_meV_per_atom": 0, "magnetic_order": "none"}, "notes_on_the_results": {"notes": ["Within 1.5 eV of the Fermi level the density of states, per eV and atom and averaged over about 0.1 eV, is highest (0.61) at −1.40 eV. Within 1.5 eV of the Fermi level it is lowest (0.22) at −0.70 eV."]}, "run_times": {"this_property": ["Our DFT code, r²SCAN single point with density of states (24 atoms, 100 k-points, 567-point k-mesh for the density of states): 2.3 min on 16 vCPUs (AMD EPYC)."]}}